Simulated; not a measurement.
{"series": "Wet etching by H₂O₂ with HF, as an oxidant, with 3 further water molecules: Ge–GeH₃, with H or GeH₃ on the centre", "what_changes": "the number of GeH₃ groups on the centre", "about": "These values are gathered from the members' own records, and the series may have further members that aren't given here. A pair of members is compared in the methods that have both. The methods disagree on it if two put it in opposite orders, each by more than any stated margin, and it's otherwise too close to tell if one is within that margin. Signs are counted likewise. A percentage is null where the mean size is within the margin. Agreement between methods doesn't show that they're right.", "quantities": [{"quantity": "the free-energy barrier at 25 °C, in kJ/mol, as the largest rise from the separate reactants, their complex or an intermediate", "methods_and_checks": ["Each cluster is a free molecule, whose name gives the bond that breaks after a dash, or as atoms 1 and 2 of its SMILES, and one step's rate isn't a film's etch rate. The functionals' values are def2-TZVPD single points by PySCF 2.15.1, in SMD water unless another continuum is named, on B3LYP-D4's structures, which a learned potential proposed, and with B3LYP-D4's vibrations. Any CCSD(T) is Psi4 1.11's DLPNO, with MP2's correction to the basis limit and ωB97M-V's solvation. The separate reactants are the cluster alone, and the etchant with its waters, each at 1 mol/L but for water, which is pure. Every method's barrier is along the path whose top is the lowest found by ωB97M-V, though it may start from a minimum beside that path, and every method's highest free energy is on that same path, which needn't be the lowest by the other methods. These calculations missed their check against measurements. ωB97M-V's barriers are 13 kJ/mol (17%) off on average for molecules in water, and order 49 of 53 clearly different pairs rightly, but its differences are about as far off as the measured ones are large. Against films' etch rates it's 27 kJ/mol (30%) off for Si, Ge and their compounds, and 44 (54%) too low for metals' oxides. It orders only 24 of 35 clear pairs of films rightly, and wrongly makes nitride faster than silica in dilute HF, and Ge slower than Si in H₂O₂.", "In our oxidations by peroxides, ωB97M-V is on average 14 kJ/mol (about 12% of the barrier) above CCSD(T) at 100 highest saddles whose O–O is over 1.7 Å, by up to 49, but on average level with it at 292 shorter ones. So a barrier with a long O–O is probably too high, and its choice between two mechanisms with unlike O–O lengths is unreliable.", "The products' complex is the lowest oxidised form that was found, which may lie further steps beyond the last saddle.", "The etchant's parts start together, and the cost of bringing them together from a dilute bath is left out."], "members": [{"member": "GeH₃–GeH₃", "note": "Oxidation in one step. Its zero leaves out the coming together of HF and H₂O₂ from a dilute bath, whose free energy is +10 kJ/mol by ωB97M-V at 1 mol/L, from three waters round each. Its record lists a doubt.", "ωB97M-V": 170.3, "PBE0-D3(BJ)": 145.9, "r²SCAN-D4": 105.8, "LC-ωPBE-D3(BJ)": 196.6, "ωB97M-V in C-PCM": 172.3}, {"member": "GeH₂(GeH₃)–GeH₃", "note": "Oxidation in one step. Its zero leaves out the coming together of HF and H₂O₂ from a dilute bath, whose free energy is +10 kJ/mol by ωB97M-V at 1 mol/L, from three waters round each. Its record lists a doubt.", "ωB97M-V": 165.7, "PBE0-D3(BJ)": 142.0, "r²SCAN-D4": 101.0, "LC-ωPBE-D3(BJ)": 192.4, "ωB97M-V in C-PCM": 168.1}, {"member": "GeH(GeH₃)₂–GeH₃", "note": "Oxidation in one step. Its zero leaves out the coming together of HF and H₂O₂ from a dilute bath, whose free energy is +10 kJ/mol by ωB97M-V at 1 mol/L, from three waters round each. Its record lists a doubt.", "ωB97M-V": 160.5, "PBE0-D3(BJ)": 137.0, "r²SCAN-D4": 96.7, "LC-ωPBE-D3(BJ)": 185.6, "ωB97M-V in C-PCM": 164.6}, {"member": "Ge(GeH₃)₃–GeH₃", "note": "Oxidation in one step. Its zero leaves out the coming together of HF and H₂O₂ from a dilute bath, whose free energy is +10 kJ/mol by ωB97M-V at 1 mol/L, from three waters round each. Its record lists a doubt.", "ωB97M-V": 165.2, "PBE0-D3(BJ)": 141.7, "r²SCAN-D4": 101.3, "LC-ωPBE-D3(BJ)": 192.1, "ωB97M-V in C-PCM": 174.1}], "agreement": {"margin": 4.0, "all methods": {"on_each_member's_sign": {"agree": 4, "disagree": 0}, "on_each_pair's_order": {"agree": 2, "disagree": 0, "too_close_to_tell": 4}}, "PBE0-D3(BJ) against ωB97M-V": {"on_each_member's_sign": {"agree": 4, "disagree": 0}, "on_each_pair's_order": {"agree": 4, "disagree": 0, "too_close_to_tell": 2}, "mean_difference": -23.8, "mean_absolute_difference_as_percent_of_the_mean_size": 14.4, "mean_absolute_difference_in_changes_between_members_as_percent_of_their_mean_size": 9.7}, "r²SCAN-D4 against ωB97M-V": {"on_each_member's_sign": {"agree": 4, "disagree": 0}, "on_each_pair's_order": {"agree": 5, "disagree": 0, "too_close_to_tell": 1}, "mean_difference": -64.2, "mean_absolute_difference_as_percent_of_the_mean_size": 38.8, "mean_absolute_difference_in_changes_between_members_as_percent_of_their_mean_size": 11.0}, "LC-ωPBE-D3(BJ) against ωB97M-V": {"on_each_member's_sign": {"agree": 4, "disagree": 0}, "on_each_pair's_order": {"agree": 5, "disagree": 0, "too_close_to_tell": 1}, "mean_difference": 26.2, "mean_absolute_difference_as_percent_of_the_mean_size": 15.9, "mean_absolute_difference_in_changes_between_members_as_percent_of_their_mean_size": 19.4}, "ωB97M-V in C-PCM against ωB97M-V": {"on_each_member's_sign": {"agree": 4, "disagree": 0}, "on_each_pair's_order": {"agree": 3, "disagree": 0, "too_close_to_tell": 3}, "mean_difference": 4.35, "mean_absolute_difference_as_percent_of_the_mean_size": 2.6, "mean_absolute_difference_in_changes_between_members_as_percent_of_their_mean_size": 74.9}}}, {"quantity": "the path's highest free energy above the separate reactants at 25 °C, in kJ/mol", "methods_and_checks": ["Each cluster is a free molecule, whose name gives the bond that breaks after a dash, or as atoms 1 and 2 of its SMILES, and one step's rate isn't a film's etch rate. The functionals' values are def2-TZVPD single points by PySCF 2.15.1, in SMD water unless another continuum is named, on B3LYP-D4's structures, which a learned potential proposed, and with B3LYP-D4's vibrations. Any CCSD(T) is Psi4 1.11's DLPNO, with MP2's correction to the basis limit and ωB97M-V's solvation. The separate reactants are the cluster alone, and the etchant with its waters, each at 1 mol/L but for water, which is pure. Every method's barrier is along the path whose top is the lowest found by ωB97M-V, though it may start from a minimum beside that path, and every method's highest free energy is on that same path, which needn't be the lowest by the other methods. These calculations missed their check against measurements. ωB97M-V's barriers are 13 kJ/mol (17%) off on average for molecules in water, and order 49 of 53 clearly different pairs rightly, but its differences are about as far off as the measured ones are large. Against films' etch rates it's 27 kJ/mol (30%) off for Si, Ge and their compounds, and 44 (54%) too low for metals' oxides. It orders only 24 of 35 clear pairs of films rightly, and wrongly makes nitride faster than silica in dilute HF, and Ge slower than Si in H₂O₂.", "In our oxidations by peroxides, ωB97M-V is on average 14 kJ/mol (about 12% of the barrier) above CCSD(T) at 100 highest saddles whose O–O is over 1.7 Å, by up to 49, but on average level with it at 292 shorter ones. So a barrier with a long O–O is probably too high, and its choice between two mechanisms with unlike O–O lengths is unreliable.", "The products' complex is the lowest oxidised form that was found, which may lie further steps beyond the last saddle.", "The etchant's parts start together, and the cost of bringing them together from a dilute bath is left out."], "members": [{"member": "GeH₃–GeH₃", "ωB97M-V": 170.3, "PBE0-D3(BJ)": 145.9, "r²SCAN-D4": 105.8, "LC-ωPBE-D3(BJ)": 196.6, "ωB97M-V in C-PCM": 172.3}, {"member": "GeH₂(GeH₃)–GeH₃", "ωB97M-V": 165.7, "PBE0-D3(BJ)": 142.0, "r²SCAN-D4": 101.0, "LC-ωPBE-D3(BJ)": 192.4, "ωB97M-V in C-PCM": 168.1}, {"member": "GeH(GeH₃)₂–GeH₃", "ωB97M-V": 160.5, "PBE0-D3(BJ)": 137.0, "r²SCAN-D4": 96.7, "LC-ωPBE-D3(BJ)": 185.6, "ωB97M-V in C-PCM": 164.6}, {"member": "Ge(GeH₃)₃–GeH₃", "ωB97M-V": 165.2, "PBE0-D3(BJ)": 141.7, "r²SCAN-D4": 101.3, "LC-ωPBE-D3(BJ)": 192.1, "ωB97M-V in C-PCM": 174.1}], "agreement": {"margin": 4.0, "all methods": {"on_each_member's_sign": {"agree": 4, "disagree": 0}, "on_each_pair's_order": {"agree": 2, "disagree": 0, "too_close_to_tell": 4}}, "PBE0-D3(BJ) against ωB97M-V": {"on_each_member's_sign": {"agree": 4, "disagree": 0}, "on_each_pair's_order": {"agree": 4, "disagree": 0, "too_close_to_tell": 2}, "mean_difference": -23.8, "mean_absolute_difference_as_percent_of_the_mean_size": 14.4, "mean_absolute_difference_in_changes_between_members_as_percent_of_their_mean_size": 9.7}, "r²SCAN-D4 against ωB97M-V": {"on_each_member's_sign": {"agree": 4, "disagree": 0}, "on_each_pair's_order": {"agree": 5, "disagree": 0, "too_close_to_tell": 1}, "mean_difference": -64.2, "mean_absolute_difference_as_percent_of_the_mean_size": 38.8, "mean_absolute_difference_in_changes_between_members_as_percent_of_their_mean_size": 11.0}, "LC-ωPBE-D3(BJ) against ωB97M-V": {"on_each_member's_sign": {"agree": 4, "disagree": 0}, "on_each_pair's_order": {"agree": 5, "disagree": 0, "too_close_to_tell": 1}, "mean_difference": 26.2, "mean_absolute_difference_as_percent_of_the_mean_size": 15.9, "mean_absolute_difference_in_changes_between_members_as_percent_of_their_mean_size": 19.4}, "ωB97M-V in C-PCM against ωB97M-V": {"on_each_member's_sign": {"agree": 4, "disagree": 0}, "on_each_pair's_order": {"agree": 3, "disagree": 0, "too_close_to_tell": 3}, "mean_difference": 4.35, "mean_absolute_difference_as_percent_of_the_mean_size": 2.6, "mean_absolute_difference_in_changes_between_members_as_percent_of_their_mean_size": 74.9}}}]}